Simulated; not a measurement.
{"formula": "Ni5InSe", "space_group": "P4/mmm", "property": "orbital make-up of the electronic states", "method": {"name": "r²SCAN, with Löwdin's projections of the states", "program": "our DFT code", "known_error": "In our tests on 61 crystals, our DFT code and VASP agreed within 0.05 eV on a centre and 1 point on a share nine times in ten, but another choice of orbitals often changes a share by 10 to 60% of itself, and typically moves a centre by 0.1 eV, or by 0.3 for an early metal's d and 0.7 for a metal's p."}, "notes": ["Our DFT code projects the states on free atoms' orbitals, made orthogonal by Löwdin's method, and our own script averages over energy, so counts and shares are approximate.", "A shell's centre is the mean energy of the middle 80% of its filled states, over all its element's atoms, and its marks are the means around their 10% and 90% points. Its count includes its share of the bonds, so a formally empty shell has one too.", "Energies are from the Fermi level, and states are counted down to −12 eV, or −17 for In 5s, In 5p and Se 4p. A shell may have gaps between its marks, so its centre is a mean and needn't be a level. Weight in a distant band can pull a mark far out, and the centre too.", "Densities of states are of both spins, and are converged to about 5%, except beside narrow peaks and in dips. Those at the Fermi level are averaged over about 0.1 eV, so beside a steep edge they take in its tail.", "The rest of the states lies in shells that aren't named, such as most elements' outer s, or in no orbital, as between the atoms. Most metals' empty p shells aren't projected on, so their neighbours' counts and shares take in part of that weight.", "These states are calculated without spin–orbit coupling, which would split In 5p and Se 4p."], "structure": {"cell": {"a": 3.719, "c": 6.561}, "sites": [["Ni", "1a", 0, 0, 0], ["Ni", "4i", 0, 0.5, 0.282], ["In", "1c", 0.5, 0.5, 0], ["Se", "1b", 0, 0, 0.5]], "relaxed_in": "r²SCAN", "starting_structure": "a guess, made by putting other elements into another crystal's structure, and relaxing or resizing it with learned potentials"}, "values": {"filled_shells": {"Ni 3d": {"electrons_per_atom": 8.9, "centre_eV": -1.96, "lower_mark_eV": -3.5, "upper_mark_eV": -0.9}, "In 5s": {"electrons_per_atom": 1.2, "centre_eV": -7.14, "lower_mark_eV": -9.2, "upper_mark_eV": -3.2}, "In 5p": {"electrons_per_atom": 2.6, "centre_eV": -4.09, "lower_mark_eV": -7.4, "upper_mark_eV": -2.0}, "Se 4p": {"electrons_per_atom": 4.5, "centre_eV": -6.56, "lower_mark_eV": -8.0, "upper_mark_eV": -2.9}}, "states_at_the_fermi_level_per_eV_per_atom": 0.62, "mean_states_per_eV_per_atom_in_ranges_from_the_fermi_level": {"−1.5 to 0 eV": 1.67, "−0.3 to 0 eV": 0.43, "0 to 0.3 eV": 0.77, "0 to 1.5 eV": 0.48}, "shares_at_the_fermi_level_percent": {"Ni 3d": 77, "Se 4p": 8, "In 5p": 7, "In 5s": 1, "the rest": 8}, "states_at_the_fermi_level_per_eV_per_atom_of_its_element": {"Ni 3d": 0.66, "In 5s": 0.027, "In 5p": 0.28, "Se 4p": 0.34}}, "ground_state": {"method": "r²SCAN", "program": "our DFT code", "energy_above_hull_meV_per_atom": 118, "magnetic_order": "none"}, "notes_on_the_results": {"notes": ["Within 1.5 eV of the Fermi level the density of states, per eV and atom and averaged over about 0.1 eV, is highest (4.10) at −1.30 eV. It stays above half of that from −1.73 to −1.02 eV, which reaches beyond those 1.5 eV. Within 1.5 eV of the Fermi level it is lowest (0.22) at the upper end of that range."]}, "run_times": {"this_property": ["Our DFT code, r²SCAN single point with density of states (7 atoms, 600 k-points, 3,240-point k-mesh for the density of states): 30 s on 4 vCPUs (AMD EPYC)."]}}